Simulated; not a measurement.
{"material": "Pca2₁ HfO₂(100) on Pca2₁ ZrO₂(100)", "family": "junctions of semiconductors and insulators", "design": {"substrate": "ZrO2 Pca2_1", "film": "HfO2 Pca2_1", "fit": 1}, "method": "One abrupt interface between two stoichiometric slabs in vacuum, at 0 K, with the film strained to the substrate. Indices are on the axes of each space group's standard setting. Each crystal was relaxed beforehand in r²SCAN+rVV10 in VASP. The learned potential PET-MAD ranked its faces and endings, and with D3 chose the arrangement, and but for magnetic metals and some other magnets set the film's thinning and inner displacements and each slab's far face, which DFT holds as they are. r²SCAN+rVV10 in our DFT code (PAW, 480 eV, dipole correction) relaxed up to 6 Å on each side of the interface, and the same atoms of each slab alone, for up to three pairs of endings. The values are those of the pair with the highest work of separation less the cost of its two cuts, which is the potential's less what the bare slabs gain in DFT. Band edges are those of the unstrained bulk crystals in HSE06, plus any spin–orbit shift from r²SCAN in VASP, lined up by the atoms' potentials in each slab's middle, and followed to the interface along any field there.", "check_against_measurements": {"summary": "The valence offsets were compared with published measurements on 103 pairs, whatever face was measured, and the conduction offsets on 40, many of them derived from measured gaps. They were 0.91 and 0.93 eV off (root mean square). Half of the valence offsets were within 0.38 eV, but 19 missed by over 1 eV, and the worst by 3.9 eV. Sorted afterwards, those with a face that is said to be made neutral by a partly filled plane, or with a warning of a field, did no better than predicting no change, and those with a gap of over 6 eV were about 1.2 eV off. The work and the dipole are unchecked. About a fifth of the library was added after this comparison: most of its magnets, ordered alloys and semimetals, every crystal of over 24 atoms, and those with Pr, Nd or a noble gas.", "properties": {"valence offset": {"bar": "missed, with a mean error in a change of 0.92 eV, against a bar of 0.35 and 1.76 for predicting no change", "least_change_taken_as_resolved": "0.95 eV"}, "conduction offset": {"bar": "missed, with a mean error in a change of 0.70 eV, against a bar of 0.35 and 1.42 for predicting no change", "least_change_taken_as_resolved": "0.95 eV"}}}, "warnings": ["Nothing tests how far the two crystals would react in time, or whether this interface could be grown. Other faces, endings or oxygen contents can give very different values."], "caution": "Some of these results are doubtful; see the notes after them.", "substrate": {"formula": "ZrO2", "space_group": "Pca2_1", "lattice_lengths_A": [5.272, 5.064, 5.085], "face": "(100)", "cells_in_the_ending": 1, "outer_planes_before_relaxing": "O, O at 0.5 Å, Zr at 1.1 Å, Zr at 1.4 Å (the cut goes through a plane of O₂, and leaves it partly filled, with O)", "on_the_relaxed_bare_face": "each element's outermost atom lies at a depth of 0.0 Å for O and 0.9 Å for Zr", "hse06_gap_eV": 5.5, "r2scan_rvv10_gap_without_spin_orbit_coupling_eV": 4.39, "spin_orbit_coupling_included": true, "bare_ionisation_energy_eV": 8.54, "bare_electron_affinity_eV": 3.04}, "film": {"formula": "HfO2", "space_group": "Pca2_1", "lattice_lengths_A": [5.223, 5.015, 5.037], "face": "(100)", "cells_in_the_ending": 1, "outer_planes_before_relaxing": "O, O at 0.5 Å, Hf at 1.1 Å, Hf at 1.4 Å (the cut goes through a plane of O₂, and leaves it partly filled, with O)", "on_the_relaxed_bare_face": "each element's outermost atom lies at a depth of 0.0 Å for O and 0.9 Å for Hf", "note": "The lattice lengths are the unstrained crystal's, and the bare levels the strained film's.", "hse06_gap_eV": 6.04, "r2scan_rvv10_gap_without_spin_orbit_coupling_eV": 4.95, "spin_orbit_coupling_included": true, "bare_ionisation_energy_eV": 8.81, "bare_electron_affinity_eV": 2.77}, "fit": "1 cell of HfO₂(100) on 1 of ZrO₂(100), with [010] along [010], in 25.8 Å² and 84 atoms; the film is strained by +1.0% and +1.0% in the plane and −0.5% along its normal", "values": {"valence_offset_eV": -0.1, "conduction_offset_eV": 0.44, "work_of_separation_J_per_m2": 3.75, "shortest_distance_across_A": 2.13, "interface_dipole_eV": 0.18, "alignment": "between types I and II, as the two valence edges are nearly level"}, "standard_errors": {}, "definitions": {"valence_offset_eV": "The film's valence edge less the substrate's.", "conduction_offset_eV": "The film's conduction edge less the substrate's.", "work_of_separation_J_per_m2": "The energy to part the interface into two relaxed slabs, with the film still strained.", "shortest_distance_across_A": "The shortest distance between an atom of the substrate and one of the film.", "interface_dipole_eV": "How far joining raises the film's levels against the substrate's, from where a common vacuum level puts them."}, "search": ["the learned potential PET-MAD, with D3's dispersion, relaxed 32 placings, and has a work of separation of 3.65 J/m² for this one", "ZrO₂ ends, before relaxing and in one cell of its face, in O, O at 0.5 Å, Zr at 1.1 Å, Zr at 1.4 Å (the cut goes through a plane of O₂, and leaves it partly filled, with O)", "HfO₂ ends, before relaxing and in one cell of its face, in O, O at 0.5 Å, Hf at 1.1 Å, Hf at 1.4 Å (the cut goes through a plane of O₂, and leaves it partly filled, with O)"], "other_endings": [], "bonding": "shortest distance across 2.13 Å (Hf–O, the film's atom first); contacts within 1.17 times their covalent radii and 0.7 Å of both atoms' shortest: Hf–O 11.6 per nm² at 2.13–2.24 Å, O–Zr 11.6 per nm² at 2.15–2.26 Å", "structure": {"cell_A": [[5.064, 0.0, 0.0], [0.0, 5.085, 0.0], [0.0, 0.0, 50.4]], "symbols": "O O Zr Zr O O O O Zr Zr O O O O Zr Zr O O O O Zr Zr O O O O Zr Zr O O O O Zr Zr O O O O Zr Zr O O O O Hf Hf O O O O Hf Hf O O O O Hf Hf O O O O Hf Hf O O O O Hf Hf O O O O Hf Hf O O O O Hf Hf O O", "substrate_atoms": 42, "positions_from_the_learned_potential_A": [[0.03, 3.84, 7.11], [2.51, 1.14, 7.29], [1.22, 2.55, 8.06], [3.83, 5.04, 8.22], [2.74, 3.48, 8.92], [0.1, 1.27, 9.17], [0.11, 3.8, 9.71], [2.77, 0.86, 10.04], [3.85, 2.54, 10.66], [1.19, 5.06, 10.95], [2.21, 3.31, 11.54], [4.89, 1.26, 11.96], [4.88, 3.8, 12.28], [2.17, 0.71, 12.75], [1.18, 2.55, 13.29], [3.88, 0.01, 13.61], [2.89, 3.25, 14.15], [0.19, 1.27, 14.68], [0.19, 3.81, 14.86], [2.89, 0.71, 15.39], [3.88, 2.55, 15.92], [1.18, 0.01, 16.25], [2.17, 3.25, 16.78], [4.87, 1.27, 17.31], [4.87, 3.81, 17.5], [2.17, 0.71, 18.02], [1.18, 2.55, 18.56], [3.88, 0.01, 18.88], [2.89, 3.25, 19.42], [0.19, 1.27, 19.95], [0.19, 3.81, 20.13], [2.89, 0.71, 20.66], [3.88, 2.55, 21.19], [1.18, 0.01, 21.52], [2.18, 3.26, 22.06], [4.87, 1.27, 22.58], [4.88, 3.81, 22.77], [2.18, 0.71, 23.28], [1.18, 2.55, 23.82], [3.88, 0.01, 24.15], [2.89, 3.26, 24.69], [0.18, 1.27, 25.21], [0.01, 1.31, 43.29], [2.48, 3.7, 43.11], [1.21, 0.02, 42.36], [3.82, 2.5, 42.19], [2.73, 0.95, 41.51], [0.06, 3.85, 41.28], [0.09, 1.29, 40.71], [2.74, 3.42, 40.4], [3.85, 5.08, 39.79], [1.2, 2.51, 39.48], [2.21, 0.78, 38.89], [4.89, 3.81, 38.5], [4.88, 1.26, 38.17], [2.18, 3.28, 37.71], [1.18, 5.08, 37.18], [3.88, 2.54, 36.84], [2.87, 0.74, 36.31], [0.18, 3.81, 35.8], [0.18, 1.27, 35.62], [2.87, 3.28, 35.12], [3.88, 5.08, 34.58], [1.18, 2.54, 34.25], [2.18, 0.73, 33.71], [4.87, 3.81, 33.2], [4.87, 1.27, 33.02], [2.18, 3.28, 32.52], [1.18, 5.08, 31.98], [3.88, 2.54, 31.65], [2.87, 0.74, 31.11], [0.18, 3.81, 30.6], [0.18, 1.27, 30.42], [2.87, 3.28, 29.92], [3.88, 5.08, 29.38], [1.18, 2.54, 29.04], [2.19, 0.74, 28.51], [4.87, 3.81, 28.0], [4.87, 1.26, 27.82], [2.19, 3.28, 27.31], [1.18, 5.08, 26.77], [3.88, 2.54, 26.44], [2.86, 0.74, 25.9], [0.19, 3.81, 25.4]], "relaxed_positions_A": [[0.03, 3.84, 7.11], [2.51, 1.14, 7.29], [1.22, 2.55, 8.06], [3.83, 5.04, 8.22], [2.74, 3.48, 8.92], [0.1, 1.27, 9.17], [0.11, 3.8, 9.71], [2.77, 0.86, 10.04], [3.85, 2.54, 10.66], [1.19, 5.06, 10.95], [2.21, 3.31, 11.54], [4.89, 1.26, 11.96], [4.88, 3.8, 12.28], [2.17, 0.71, 12.75], [1.18, 2.55, 13.29], [3.88, 0.01, 13.61], [2.89, 3.25, 14.15], [0.19, 1.27, 14.68], [0.19, 3.81, 14.86], [2.89, 0.71, 15.39], [3.88, 2.55, 15.92], [1.18, 0.01, 16.25], [2.17, 3.25, 16.78], [4.87, 1.27, 17.31], [4.87, 3.81, 17.5], [2.17, 0.71, 18.02], [1.18, 2.55, 18.56], [3.88, 0.01, 18.88], [2.89, 3.25, 19.42], [0.19, 1.27, 19.94], [0.19, 3.81, 20.13], [2.89, 0.71, 20.66], [3.89, 2.55, 21.2], [1.18, 0.01, 21.52], [2.18, 3.25, 22.06], [4.87, 1.27, 22.58], [4.87, 3.81, 22.77], [2.18, 0.71, 23.29], [1.18, 2.55, 23.83], [3.88, 0.01, 24.15], [2.9, 3.25, 24.69], [0.19, 1.27, 25.22], [0.01, 1.31, 43.29], [2.49, 3.7, 43.11], [1.22, 0.03, 42.36], [3.82, 2.5, 42.19], [2.73, 0.95, 41.51], [0.07, 3.85, 41.28], [0.1, 1.29, 40.71], [2.75, 3.43, 40.4], [3.85, 5.09, 39.79], [1.2, 2.51, 39.48], [2.22, 0.79, 38.89], [4.89, 3.81, 38.5], [4.89, 1.26, 38.17], [2.19, 3.28, 37.71], [1.18, 5.08, 37.18], [3.88, 2.54, 36.84], [2.87, 0.74, 36.31], [0.19, 3.82, 35.8], [0.19, 1.27, 35.62], [2.88, 3.28, 35.11], [3.88, 5.08, 34.58], [1.18, 2.54, 34.25], [2.19, 0.74, 33.71], [4.87, 3.81, 33.2], [4.87, 1.27, 33.02], [2.19, 3.28, 32.52], [1.18, 5.08, 31.98], [3.88, 2.54, 31.65], [2.87, 0.74, 31.11], [0.19, 3.81, 30.6], [0.19, 1.27, 30.42], [2.88, 3.27, 29.91], [3.88, 5.09, 29.38], [1.18, 2.55, 29.05], [2.18, 0.73, 28.51], [4.87, 3.81, 28.0], [4.87, 1.27, 27.82], [2.18, 3.27, 27.3], [1.18, 5.09, 26.78], [3.88, 2.54, 26.44], [2.87, 0.73, 25.91], [0.19, 3.81, 25.4]], "largest_force_eV_per_A": 0.062}, "notes_on_the_results": {"warnings": ["ZrO₂'s bare levels, and so the dipole, are those of its partly filled plane, and may be far from a real surface's. So may the line-up, where the crystals hardly bond.", "HfO₂'s bare levels, and so the dipole, are those of its partly filled plane, and may be far from a real surface's. So may the line-up, where the crystals hardly bond."]}, "run_times": ["structure search with the learned potential PET-MAD and D3 (84 atoms): 183 s on 16 vCPUs (AMD EPYC).", "r²SCAN+rVV10 potentials and edges of a bulk crystal in our DFT code, 2 runs (12 atoms): 8 to 10 s each on 16 vCPUs (Intel Xeon).", "HSE06 band edges of a bulk crystal in our DFT code, 2 runs (12 atoms): 8 to 11 s each on 16 vCPUs (AMD EPYC).", "r²SCAN+rVV10 relaxation of a slab in our DFT code, 3 runs (42 to 84 atoms): 25 to 107 s each on 16 vCPUs (AMD EPYC).", "r²SCAN+rVV10 single point of a slab in our DFT code, 3 runs (42 to 84 atoms): 16 to 68 s each on 16 vCPUs (AMD EPYC, Intel Xeon)."]}